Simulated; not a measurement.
{"material": "Fm-3m BaTe(100) on Fm-3m PbS(111)", "family": "junctions of semiconductors and insulators", "design": {"substrate": "PbS", "film": "BaTe", "fit": 1}, "method": "One abrupt interface between two stoichiometric slabs in vacuum, at 0 K, with the film strained to the substrate. Indices are on the axes of each space group's standard setting. Each crystal was relaxed beforehand in r²SCAN+rVV10 in VASP. The learned potential PET-MAD ranked its faces and endings, and with D3 chose the arrangement, and but for magnetic metals and some other magnets set the film's thinning and inner displacements and each slab's far face, which DFT holds as they are. r²SCAN+rVV10 in our DFT code (PAW, 480 eV, dipole correction) relaxed up to 6 Å on each side of the interface, and the same atoms of each slab alone, for up to three pairs of endings. The values are those of the pair with the highest work of separation less the cost of its two cuts, which is the potential's less what the bare slabs gain in DFT. Band edges are those of the unstrained bulk crystals in HSE06, plus any spin–orbit shift, lined up by the atoms' potentials in each slab's middle, and followed to the interface along any field there. The spin–orbit shifts of PbS are HSE06's own, on that build. They're how far the whole zone's edges move, against the mean potential, when the coupling is turned on. The spin–orbit shifts of BaTe are from r²SCAN in VASP.", "check_against_measurements": {"summary": "The valence offsets were compared with published measurements on 103 pairs, whatever face was measured, and the conduction offsets on 40, many of them derived from measured gaps. They were 0.91 and 0.93 eV off (root mean square). Half of the valence offsets were within 0.38 eV, but 19 missed by over 1 eV, and the worst by 3.9 eV. Sorted afterwards, those with a face that is said to be made neutral by a partly filled plane, or with a warning of a field, did no better than predicting no change, and those with a gap of over 6 eV were about 1.2 eV off. The work and the dipole are unchecked. About a fifth of the library was added after this comparison: most of its magnets, ordered alloys and semimetals, every crystal of over 24 atoms, and those with Pr, Nd or a noble gas.", "properties": {"valence offset": {"bar": "missed, with a mean error in a change of 0.92 eV, against a bar of 0.35 and 1.76 for predicting no change", "least_change_taken_as_resolved": "0.95 eV"}, "conduction offset": {"bar": "missed, with a mean error in a change of 0.70 eV, against a bar of 0.35 and 1.42 for predicting no change", "least_change_taken_as_resolved": "0.95 eV"}}}, "known_limit": "Our DFT code often warns that a k-mesh, which is shifted off Γ, lacks the crystal's symmetry. For 107 bulk crystals with that warning, the HSE06 gaps were within 0.1 eV of VASP's. Its effect on the slabs is untested.", "warnings": ["Nothing tests how far the two crystals would react in time, or whether this interface could be grown. Other faces, endings or oxygen contents can give very different values."], "caution": "Some of these results are doubtful; see the notes after them.", "substrate": {"formula": "PbS", "space_group": "Fm-3m", "lattice_lengths_A": [5.944, 5.944, 5.944], "face": "(111)", "cells_in_the_ending": 2, "outer_planes_before_relaxing": "Pb, S₂ at 1.7 Å", "on_the_relaxed_bare_face": "each element's outermost atom lies at a depth of 0.0 Å for Pb and 1.3 Å for S", "hse06_gap_eV": 0.3, "r2scan_rvv10_gap_without_spin_orbit_coupling_eV": 0.59, "spin_orbit_coupling_included": true, "bare_ionisation_energy_eV": 4.0, "bare_electron_affinity_eV": 3.7}, "film": {"formula": "BaTe", "space_group": "Fm-3m", "lattice_lengths_A": [7.02, 7.02, 7.02], "face": "(100)", "cells_in_the_ending": 1, "outer_planes_before_relaxing": "BaTe, BaTe at 3.5 Å", "on_the_relaxed_bare_face": "each element's outermost atom lies at a depth of 0.0 Å for Te and 0.1 Å for Ba", "note": "The lattice lengths are the unstrained crystal's, and the bare levels the strained film's.", "hse06_gap_eV": 2.04, "r2scan_rvv10_gap_without_spin_orbit_coupling_eV": 1.92, "spin_orbit_coupling_included": true, "bare_ionisation_energy_eV": 4.61, "bare_electron_affinity_eV": 2.57}, "fit": "6 cells of BaTe(100) on 10 of PbS(111), with [03-1] along [3-2-1], in 153.0 Å² and 212 atoms; the film is strained by +3.7% and −0.2% in the plane and −0.2% along its normal", "values": {"valence_offset_eV": -0.69, "conduction_offset_eV": 1.06, "work_of_separation_J_per_m2": 0.32, "shortest_distance_across_A": 3.19, "interface_dipole_eV": -0.08, "alignment": "straddling (type I), with the lower conduction edge in PbS and the higher valence edge in PbS"}, "standard_errors": {}, "definitions": {"valence_offset_eV": "The film's valence edge less the substrate's.", "conduction_offset_eV": "The film's conduction edge less the substrate's.", "work_of_separation_J_per_m2": "The energy to part the interface into two relaxed slabs, with the film still strained.", "shortest_distance_across_A": "The shortest distance between an atom of the substrate and one of the film.", "interface_dipole_eV": "How far joining raises the film's levels against the substrate's, from where a common vacuum level puts them."}, "search": ["the learned potential PET-MAD, with D3's dispersion, relaxed 32 placings, and has a work of separation of 0.33 J/m² for this one", "PbS(111) is made neutral by a partly filled outer plane, and ends, before relaxing and in 2 cells of its face, in Pb, S₂ at 1.7 Å", "BaTe ends, before relaxing and in one cell of its face, in BaTe, BaTe at 3.5 Å"], "other_endings": [], "bonding": "shortest distance across 3.19 Å (Ba–S, the film's atom first); contacts within 1.17 times their covalent radii and 0.7 Å of both atoms' shortest: Ba–S 1.3 per nm² at 3.19–3.35 Å, Te–Pb 1.3 per nm² at 3.27–3.31 Å, Ba–Pb 4.6 per nm² at 3.54–3.84 Å", "structure": {"cell_A": [[-8.407, 7.28, 0.0], [-12.61, -7.28, 0.0], [0.0, 0.0, 57.6]], "symbols": "Pb S S Pb Pb S S Pb Pb S S Pb Pb S S Pb Pb S S Pb Pb S S Pb Pb S S Pb Pb S S Pb Pb S S Pb Pb S S Pb Pb S S Pb Pb S S Pb Pb S S Pb Pb S S Pb Pb S S Pb Pb S S Pb Pb S S Pb Pb S S Pb Pb S S Pb Pb S S Pb Pb S S Pb Pb S S Pb Pb S S Pb Pb S S Pb Pb S S Pb Pb S S Pb Pb S S Pb Pb S S Pb Pb S S Pb Pb S S Pb Pb S S Pb Pb S S Pb Pb S S Pb Pb S S Pb Pb S S Pb Ba Te Ba Te Ba Te Ba Te Ba Te Ba Te Ba Te Ba Te Ba Te Ba Te Ba Te Ba Te Ba Te Ba Te Ba Te Ba Te Ba Te Ba Te Ba Te Ba Te Ba Te Ba Te Ba Te Ba Te Ba Te Ba Te Ba Te Ba Te Ba Te Ba Te Ba Te Ba Te Ba Te Ba Te Ba Te Ba Te", "substrate_atoms": 140, "positions_from_the_learned_potential_A": [[-6.3, -1.04, 7.01], [-8.41, -2.25, 8.32], [-14.72, 1.09, 8.53], [-16.82, 0.05, 10.16], [-14.71, 3.64, 10.17], [-6.31, -1.29, 11.93], [-8.41, -4.77, 11.83], [-14.71, 1.21, 13.61], [-8.41, -2.43, 13.61], [-16.81, 0.0, 15.33], [-6.3, -3.64, 15.33], [-8.41, -4.85, 17.04], [-6.3, -1.21, 17.04], [-14.71, 1.21, 18.76], [-8.41, -2.43, 18.76], [-6.3, -3.64, 20.48], [-8.41, 0.0, 20.48], [-8.41, -4.85, 22.19], [-6.3, -1.21, 22.19], [-8.41, -2.43, 23.91], [-14.71, 1.21, 23.91], [-14.82, 3.56, 25.79], [-8.37, -0.02, 25.63], [-6.26, -1.15, 27.28], [-8.41, -4.85, 27.6], [-8.35, -2.36, 28.87], [-14.87, 1.56, 29.54], [-6.35, -3.33, 30.52], [-2.1, -1.04, 7.01], [-4.2, -2.25, 8.32], [-10.51, 1.09, 8.53], [-12.61, 0.05, 10.16], [-10.5, 3.64, 10.17], [-10.51, 5.99, 11.93], [-12.61, 2.51, 11.83], [-10.51, 1.21, 13.61], [-12.61, 4.85, 13.61], [-12.61, 0.0, 15.33], [-10.51, 3.64, 15.33], [-12.61, 2.43, 17.04], [-10.51, 6.07, 17.04], [-10.51, 1.21, 18.76], [-12.61, 4.85, 18.76], [-10.51, 3.64, 20.48], [-4.2, 0.0, 20.48], [-12.61, 2.43, 22.19], [-10.51, 6.07, 22.19], [-4.2, -2.43, 23.91], [-10.51, 1.21, 23.91], [-10.61, 3.61, 25.65], [-4.12, -0.08, 25.59], [-10.45, 6.1, 27.32], [-12.64, 2.35, 27.49], [-12.52, 4.77, 29.01], [-10.53, 1.25, 29.31], [-10.61, 3.56, 30.5], [-18.91, -1.04, 7.01], [-8.41, 5.03, 8.32], [-6.31, 1.09, 8.53], [-8.41, 0.05, 10.16], [-6.3, 3.64, 10.17], [-18.92, -1.29, 11.93], [-8.41, 2.51, 11.83], [-6.3, 1.21, 13.61], [-8.41, 4.85, 13.61], [-8.41, 0.0, 15.33], [-6.3, 3.64, 15.33], [-8.41, 2.43, 17.04], [-18.91, -1.21, 17.04], [-6.3, 1.21, 18.76], [-8.41, 4.85, 18.76], [-6.3, 3.64, 20.48], [-12.61, -7.28, 20.48], [-8.41, 2.43, 22.19], [-18.91, -1.21, 22.19], [-8.41, 4.85, 23.91], [-6.3, 1.21, 23.91], [-6.37, 3.76, 25.68], [-8.37, 7.2, 25.61], [-18.92, -1.31, 27.28], [-8.43, 2.34, 27.54], [-8.22, 4.73, 29.2], [-6.25, 1.27, 28.98], [-6.24, 3.46, 30.47], [-14.71, -1.04, 7.01], [-16.81, -2.25, 8.32], [-2.11, 1.09, 8.53], [-4.21, 0.05, 10.16], [-14.71, -3.64, 10.17], [-14.71, -1.29, 11.93], [-4.2, 2.51, 11.83], [-2.1, 1.21, 13.61], [-16.81, -2.43, 13.61], [-4.2, 0.0, 15.33], [-14.71, -3.64, 15.33], [-4.2, 2.43, 17.04], [-14.71, -1.21, 17.04], [-2.1, 1.21, 18.76], [-16.81, -2.43, 18.76], [-14.71, -3.64, 20.48], [-16.81, 0.0, 20.48], [-4.2, 2.43, 22.19], [-14.71, -1.21, 22.19], [-16.81, -2.43, 23.91], [-2.1, 1.21, 23.91], [-14.66, -3.53, 25.64], [-16.89, -0.01, 25.53], [-14.81, -1.23, 27.24], [-4.15, 2.37, 27.36], [-16.69, -2.56, 29.06], [-2.05, 1.28, 28.83], [-14.57, -3.75, 30.33], [-10.5, -1.04, 7.01], [-12.61, -2.25, 8.32], [-18.92, 1.09, 8.53], [-12.61, -7.23, 10.16], [-10.5, -3.64, 10.17], [-10.51, -1.29, 11.93], [-12.61, -4.77, 11.83], [-18.91, 1.21, 13.61], [-12.61, -2.43, 13.61], [0.0, 0.0, 15.33], [-10.51, -3.64, 15.33], [-12.61, -4.85, 17.04], [-10.51, -1.21, 17.04], [-18.91, 1.21, 18.76], [-12.61, -2.43, 18.76], [-10.51, -3.64, 20.48], [-12.61, 0.0, 20.48], [-12.61, -4.85, 22.19], [-10.51, -1.21, 22.19], [-12.61, -2.43, 23.91], [-10.51, -6.07, 23.91], [-10.44, -3.52, 25.63], [-12.61, -0.02, 25.57], [-10.53, -1.17, 27.14], [-12.46, -4.9, 27.57], [-12.82, -2.39, 28.83], [-10.81, -5.19, 29.97], [-10.51, -2.69, 30.51], [-12.16, 2.9, 50.51], [-9.0, 4.73, 50.59], [-9.0, 4.73, 47.13], [-12.17, 2.91, 47.1], [-12.17, 2.9, 43.62], [-9.01, 4.72, 43.62], [-9.01, 4.72, 40.11], [-12.17, 2.9, 40.11], [-12.22, 2.88, 36.62], [-9.03, 4.73, 36.66], [-8.9, 4.9, 33.29], [-12.36, 2.92, 33.14], [-8.65, -3.16, 50.51], [-5.5, -1.34, 50.59], [-5.5, -1.34, 47.13], [-8.66, -3.16, 47.1], [-8.66, -3.16, 43.62], [-5.51, -1.34, 43.62], [-5.51, -1.34, 40.11], [-8.66, -3.16, 40.11], [-8.66, -3.19, 36.61], [-5.51, -1.32, 36.62], [-5.47, -1.15, 33.22], [-8.61, -3.17, 33.16], [-13.56, -1.95, 50.51], [-10.41, -0.13, 50.59], [-10.41, -0.13, 47.13], [-13.57, -1.95, 47.1], [-13.57, -1.95, 43.62], [-10.42, -0.13, 43.62], [-10.42, -0.13, 40.11], [-13.57, -1.95, 40.11], [-13.51, -1.94, 36.61], [-10.4, -0.11, 36.55], [-10.44, -0.03, 33.01], [-13.44, -2.0, 33.13], [-18.46, -0.74, 50.51], [-15.31, 1.09, 50.59], [-15.31, 1.09, 47.13], [-18.47, -0.73, 47.1], [-18.47, -0.74, 43.62], [-15.32, 1.08, 43.62], [-15.32, 1.08, 40.11], [-18.47, -0.74, 40.11], [-18.43, -0.71, 36.65], [-15.31, 1.07, 36.52], [-15.39, 0.9, 32.83], [-18.42, -0.87, 33.19], [-2.35, 0.48, 50.51], [-11.81, -4.98, 50.59], [-11.81, -4.98, 47.13], [-2.36, 0.48, 47.1], [-2.36, 0.48, 43.62], [-11.82, -4.98, 43.62], [-11.82, -4.98, 40.11], [-2.36, 0.48, 40.11], [-2.33, 0.49, 36.64], [-11.8, -4.99, 36.6], [-11.76, -5.19, 33.07], [-2.37, 0.51, 33.14], [-7.25, 1.69, 50.51], [-4.1, 3.51, 50.59], [-4.1, 3.51, 47.13], [-7.26, 1.69, 47.1], [-7.26, 1.69, 43.62], [-4.11, 3.51, 43.62], [-4.11, 3.51, 40.11], [-7.26, 1.69, 40.11], [-7.3, 1.69, 36.65], [-4.1, 3.51, 36.7], [-16.65, -3.76, 33.39], [-7.37, 1.77, 33.17]], "relaxed_positions_A": [[-6.3, -1.04, 7.01], [-8.41, -2.25, 8.32], [-14.72, 1.09, 8.53], [-16.82, 0.05, 10.16], [-14.71, 3.64, 10.17], [-6.31, -1.29, 11.93], [-8.41, -4.77, 11.83], [-14.71, 1.21, 13.61], [-8.41, -2.43, 13.61], [-16.81, 0.0, 15.33], [-6.3, -3.64, 15.33], [-8.41, -4.85, 17.04], [-6.3, -1.21, 17.04], [-14.71, 1.21, 18.76], [-8.41, -2.43, 18.76], [-6.3, -3.64, 20.48], [-8.41, 0.0, 20.48], [-8.41, -4.85, 22.19], [-6.3, -1.21, 22.19], [-8.41, -2.43, 23.91], [-14.71, 1.21, 23.91], [-14.82, 3.56, 25.8], [-8.37, -0.02, 25.63], [-6.26, -1.16, 27.26], [-8.43, -4.87, 27.59], [-8.34, -2.36, 28.86], [-14.86, 1.52, 29.52], [-6.34, -3.36, 30.48], [-2.1, -1.04, 7.01], [-4.2, -2.25, 8.32], [-10.51, 1.09, 8.53], [-12.61, 0.05, 10.16], [-10.5, 3.64, 10.17], [-10.51, 5.99, 11.93], [-12.61, 2.51, 11.83], [-10.51, 1.21, 13.61], [-12.61, 4.85, 13.61], [-12.61, 0.0, 15.33], [-10.51, 3.64, 15.33], [-12.61, 2.43, 17.04], [-10.51, 6.07, 17.04], [-10.51, 1.21, 18.76], [-12.61, 4.85, 18.76], [-10.51, 3.64, 20.48], [-4.2, 0.0, 20.48], [-12.61, 2.43, 22.19], [-10.51, 6.07, 22.19], [-4.2, -2.43, 23.91], [-10.51, 1.21, 23.91], [-10.61, 3.61, 25.66], [-4.12, -0.07, 25.59], [-10.45, 6.09, 27.3], [-12.64, 2.34, 27.47], [-12.52, 4.81, 29.01], [-10.54, 1.23, 29.3], [-10.62, 3.56, 30.46], [-18.91, -1.04, 7.01], [-8.41, 5.03, 8.32], [-6.31, 1.09, 8.53], [-8.41, 0.05, 10.16], [-6.3, 3.64, 10.17], [-18.92, -1.29, 11.93], [-8.41, 2.51, 11.83], [-6.3, 1.21, 13.61], [-8.41, 4.85, 13.61], [-8.41, 0.0, 15.33], [-6.3, 3.64, 15.33], [-8.41, 2.43, 17.04], [-18.91, -1.21, 17.04], [-6.3, 1.21, 18.76], [-8.41, 4.85, 18.76], [-6.3, 3.64, 20.48], [-12.61, -7.28, 20.48], [-8.41, 2.43, 22.19], [-18.91, -1.21, 22.19], [-8.41, 4.85, 23.91], [-6.3, 1.21, 23.91], [-6.36, 3.77, 25.69], [-8.39, 7.21, 25.6], [-18.92, -1.29, 27.27], [-8.43, 2.32, 27.52], [-8.23, 4.76, 29.17], [-6.25, 1.25, 28.98], [-6.23, 3.49, 30.42], [-14.71, -1.04, 7.01], [-16.81, -2.25, 8.32], [-2.11, 1.09, 8.53], [-4.21, 0.05, 10.16], [-14.71, -3.64, 10.17], [-14.71, -1.29, 11.93], [-4.2, 2.51, 11.83], [-2.1, 1.21, 13.61], [-16.81, -2.43, 13.61], [-4.2, 0.0, 15.33], [-14.71, -3.64, 15.33], [-4.2, 2.43, 17.04], [-14.71, -1.21, 17.04], [-2.1, 1.21, 18.76], [-16.81, -2.43, 18.76], [-14.71, -3.64, 20.48], [-16.81, 0.0, 20.48], [-4.2, 2.43, 22.19], [-14.71, -1.21, 22.19], [-16.81, -2.43, 23.91], [-2.1, 1.21, 23.91], [-14.66, -3.53, 25.64], [-16.88, -0.0, 25.53], [-14.8, -1.22, 27.22], [-4.15, 2.36, 27.34], [-16.71, -2.51, 29.02], [-2.04, 1.26, 28.84], [-14.6, -3.75, 30.3], [-10.5, -1.04, 7.01], [-12.61, -2.25, 8.32], [-18.92, 1.09, 8.53], [-12.61, -7.23, 10.16], [-10.5, -3.64, 10.17], [-10.51, -1.29, 11.93], [-12.61, -4.77, 11.83], [-18.91, 1.21, 13.61], [-12.61, -2.43, 13.61], [0.0, 0.0, 15.33], [-10.51, -3.64, 15.33], [-12.61, -4.85, 17.04], [-10.51, -1.21, 17.04], [-18.91, 1.21, 18.76], [-12.61, -2.43, 18.76], [-10.51, -3.64, 20.48], [-12.61, 0.0, 20.48], [-12.61, -4.85, 22.19], [-10.51, -1.21, 22.19], [-12.61, -2.43, 23.91], [-10.51, -6.07, 23.91], [-10.45, -3.52, 25.63], [-12.6, -0.0, 25.58], [-10.53, -1.17, 27.14], [-12.44, -4.92, 27.59], [-12.83, -2.41, 28.82], [-10.79, -5.19, 30.0], [-10.51, -2.68, 30.5], [-12.15, 2.91, 50.51], [-9.0, 4.73, 50.59], [-9.0, 4.73, 47.13], [-12.16, 2.91, 47.1], [-12.16, 2.91, 43.62], [-9.01, 4.73, 43.62], [-9.01, 4.73, 40.12], [-12.16, 2.91, 40.12], [-12.21, 2.89, 36.61], [-9.03, 4.73, 36.66], [-8.92, 4.89, 33.26], [-12.37, 2.92, 33.15], [-8.65, -3.16, 50.51], [-5.5, -1.34, 50.59], [-5.5, -1.34, 47.13], [-8.66, -3.16, 47.1], [-8.66, -3.16, 43.62], [-5.51, -1.34, 43.62], [-5.51, -1.34, 40.12], [-8.66, -3.16, 40.12], [-8.66, -3.18, 36.6], [-5.51, -1.32, 36.61], [-5.47, -1.16, 33.17], [-8.61, -3.18, 33.17], [-13.55, -1.95, 50.51], [-10.4, -0.12, 50.59], [-10.4, -0.12, 47.13], [-13.56, -1.94, 47.1], [-13.56, -1.95, 43.62], [-10.41, -0.13, 43.62], [-10.41, -0.13, 40.12], [-13.56, -1.95, 40.12], [-13.51, -1.93, 36.6], [-10.4, -0.11, 36.55], [-10.43, -0.02, 32.96], [-13.44, -2.0, 33.13], [-18.45, -0.73, 50.51], [-15.3, 1.09, 50.59], [-15.3, 1.09, 47.13], [-18.46, -0.73, 47.1], [-18.47, -0.73, 43.62], [-15.31, 1.09, 43.62], [-15.31, 1.09, 40.12], [-18.47, -0.73, 40.12], [-18.42, -0.7, 36.64], [-15.31, 1.07, 36.54], [-15.39, 0.9, 32.76], [-18.43, -0.88, 33.19], [-2.34, 0.48, 50.51], [-11.8, -4.98, 50.59], [-11.8, -4.98, 47.13], [-2.35, 0.48, 47.1], [-2.35, 0.48, 43.62], [-11.81, -4.98, 43.62], [-11.81, -4.98, 40.12], [-2.35, 0.48, 40.12], [-2.33, 0.49, 36.64], [-11.8, -4.99, 36.61], [-11.76, -5.19, 33.04], [-2.37, 0.5, 33.15], [-7.25, 1.69, 50.51], [-4.09, 3.52, 50.59], [-4.09, 3.52, 47.13], [-7.26, 1.7, 47.1], [-7.26, 1.69, 43.62], [-4.1, 3.51, 43.62], [-4.1, 3.51, 40.12], [-7.26, 1.69, 40.12], [-7.3, 1.7, 36.64], [-4.1, 3.51, 36.7], [-16.64, -3.77, 33.37], [-7.36, 1.77, 33.18]], "largest_force_eV_per_A": 0.04}, "notes_on_the_results": {"warnings": ["PbS's bare levels, and so the dipole, are those of its partly filled plane, and may be far from a real surface's. So may the line-up, where the crystals hardly bond.", "Spin–orbit coupling may close or invert PbS's gap, so its edges may be out by a few tenths of an eV.", "The joined cell has rearranged, moving an atom of S in PbS by 1.3 Å, and another search could end elsewhere.", "The comparison with measurements had no search of the whole zone, and took every spin–orbit shift from r²SCAN, so it doesn't test how the edges of PbS are found here."]}, "run_times": ["structure search with the learned potential PET-MAD and D3 (212 atoms): 380 s on 16 vCPUs (AMD EPYC).", "r²SCAN+rVV10 potentials and edges of a bulk crystal in our DFT code, 2 runs (2 atoms): 5 to 9 s each on 16 vCPUs (AMD EPYC).", "HSE06 band edges of a bulk crystal in our DFT code, 2 runs (2 atoms): 8 to 9 s each on 16 vCPUs (AMD EPYC).", "r²SCAN+rVV10 relaxation of a slab in our DFT code, 3 runs (72 to 212 atoms): 37 to 569 s each on 16 vCPUs (AMD EPYC, Intel Xeon).", "r²SCAN+rVV10 single point of a slab in our DFT code, 3 runs (72 to 212 atoms): 42 to 380 s each on 16 vCPUs (AMD EPYC, Intel Xeon).", "HSE06 band edges of PbS, at listed points and over the zone, in our DFT code (2 atoms): 9 s on 16 vCPUs (AMD EPYC).", "HSE06 band edges of PbS over the zone, without and with spin–orbit coupling, each started from r²SCAN, in our DFT code (2 atoms): 54 s on 16 vCPUs (Intel Xeon).", "HSE06 band edges of BaTe, at listed points and over the zone, in our DFT code (2 atoms): 11 s on 16 vCPUs (AMD EPYC)."]}